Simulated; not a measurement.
{"subject": "Segregation of Ar to the Σ17 (410)[001] symmetric tilt boundary of Cu (fcc)", "series": ["Guests at the Σ17 (410)[001] symmetric tilt boundary of Cu (fcc), in which the guest changes", "Ar at the grain boundaries of Cu (fcc), in which the boundary changes", "Ar at the Σ17 (410)[001] symmetric tilt boundary of fcc metals, in which the host changes"], "method": "Plane-wave PAW r²SCAN, at a cutoff of 450 eV, with no spin–orbit coupling, zero-point energy or entropy. The periodic cell has 162 sites and one guest for every 0.79 nm² of the boundary, 9.1 Å from its images. Its size is fixed, and its second boundary, whose atoms are held, is 12.0 Å away. The learned potential PET-MAD proposed forms at the boundary from 64 starts. r²SCAN relaxed 7 of those forms, mostly the likeliest to be lowest. The perfect crystal, in a cell of 108 sites, was searched likewise. The starts had the guest both on sites and in holes, and an atom that it replaces goes to the perfect crystal. A guest beside a vacancy wasn't tried, and a large one may lie lower there. Relaxations ran to 0.015 eV/Å, looser than the program's default, on 4 k-points with a Gaussian smearing of 0.25 eV. Each energy is a single point on 32 k-points, at a smearing of 0.15 eV, with a search for lower electronic states, extrapolated to no smearing. In those the program solves a few k-points and interpolates to the rest, which isn't its default, and the search's trials take a coarser mesh. The other cells' meshes are about as dense. The other methods are such single points on r²SCAN's lowest structures, scaled to their own volume of Cu: PBEsol (360 eV, lengths × 0.9964) and RPBE (360 eV, lengths × 1.0269). Neighbours are an element's atoms up to 1.25 times as far as its nearest. A segregation energy is a form's energy less that of the guest's lowest form in the perfect crystal, so a negative one means that the boundary binds it. Whether the guest would dissolve or precipitate isn't tested.", "known_errors": "In our tests on 14 cases in metals, twice the area moved the lowest segregation energy by 0.04 eV on average (6% of the mean size, and at most 0.20 eV), and the change in the work of separation by 0.05 eV on average (5% of the mean size, and at most 0.39 eV). Harder searches on other potentials found a form over 0.05 eV lower, in the bulk or at the boundary, in none of 40 random cases, and on the faces in 1 of 40.", "lab_check": "This sort missed its lab check, of segregation energies in metals. Differences between guests' enthalpies in one metal were off by 0.43 eV, or 139% of their measured size. The median of three of our higher-energy boundaries stood for a polycrystal. Ours is the lowest site's energy at 0 K, while a measurement is made hot, and averages over many sites.", "clean_boundary": {"method": "r²SCAN", "crystal": "fcc", "sigma": 17, "disorientation_deg": 28.07, "energy_J_m2": 0.984, "excess_volume_A": 0.25, "work_of_separation_J_m2": 2.79, "roomiest_hole_radius_A": 2.03, "roomiest_hole_radius_in_the_bulk_A": 1.79, "repeat_in_coincidence_cells": 1, "found_by": "A search of 1,750 trials on interatomic potentials, ranked by the learned PET-MAD, varied the grains' slide, the boundary's number of atoms and its repeat, at the crystal's composition. r²SCAN relaxed the lowest candidates, and this is the lowest of those that ended soundly, or the simplest that ties with it."}, "in_the_perfect_crystal": [{"form": "in place of Cu", "r²SCAN": {"site_without_the_guest": {"neighbours": "12 Cu at a mean 2.53 Å", "Voronoi_volume_A3": 11.4}, "guest_to_neighbours_A": {"Cu": [2.67, 2.67, 2.67, 2.67, 2.67, 2.67, 2.67, 2.67, 2.67, 2.67, 2.67, 2.67]}, "guest_Voronoi_volume_A3": 13.5, "largest_move_of_the_host_A": 0.14, "guest_Bader_charge_e": -0.15}}], "at_the_boundary": [{"form": "in place of Cu, on the plane (the roomiest site)", "such_places_per_nm2": 3.79, "r²SCAN": {"site_without_the_guest": {"neighbours": "14 Cu at a mean 2.78 Å", "Voronoi_volume_A3": 14.5}, "guest_to_neighbours_A": {"Cu": [2.75, 2.75, 2.75, 2.75, 2.78, 2.78, 3.01, 3.02, 3.04, 3.04, 3.04, 3.04, 3.05, 3.05]}, "guest_Voronoi_volume_A3": 16.8, "largest_move_of_the_host_A": 0.19, "guest_Bader_charge_e": -0.11, "segregation_energy_eV": -2.01}}, {"form": "in place of Cu, 1.5 Å from the plane", "such_places_per_nm2": 7.59, "r²SCAN": {"site_without_the_guest": {"neighbours": "12 Cu at a mean 2.55 Å", "Voronoi_volume_A3": 11.6}, "guest_off_that_site_A": 1.19, "guest_to_neighbours_A": {"Cu": [2.47, 2.62, 2.62, 2.72]}, "guest_Voronoi_volume_A3": 18.3, "largest_move_of_the_host_A": 1.58, "guest_Bader_charge_e": -0.1, "segregation_energy_eV": -1.64}}, {"form": "on a site of Cu, whose atom it has pushed into a hole, on the plane", "such_places_per_nm2": 3.79, "r²SCAN": {"site_without_the_guest": {"neighbours": "14 Cu at a mean 2.78 Å", "Voronoi_volume_A3": 14.5}, "guest_to_neighbours_A": {"Cu": [2.74, 2.74, 2.77, 2.8, 2.8, 2.81, 3.03, 3.04, 3.07, 3.07, 3.07, 3.07, 3.08, 3.09]}, "guest_Voronoi_volume_A3": 17.1, "largest_move_of_the_host_but_for_the_pushed_atom_A": 1.1, "guest_Bader_charge_e": -0.11, "segregation_energy_eV": -1.49}}, {"form": "in place of Cu, 0.8 Å from the plane", "such_places_per_nm2": 7.59, "r²SCAN": {"site_without_the_guest": {"neighbours": "10 Cu at a mean 2.48 Å", "Voronoi_volume_A3": 11.9}, "guest_off_that_site_A": 0.61, "guest_to_neighbours_A": {"Cu": [2.33, 2.4, 2.73, 2.74, 2.76, 2.77, 2.77]}, "guest_Voronoi_volume_A3": 15.9, "largest_move_of_the_host_A": 0.57, "guest_Bader_charge_e": -0.12, "segregation_energy_eV": -1.44}}, {"form": "in place of Cu, on the plane", "such_places_per_nm2": 3.79, "r²SCAN": {"site_without_the_guest": {"neighbours": "12 Cu at a mean 2.58 Å", "Voronoi_volume_A3": 12.3}, "guest_off_that_site_A": 0.58, "guest_to_neighbours_A": {"Cu": [2.54, 2.66, 2.66, 2.67, 2.85, 2.86, 2.94, 2.94, 2.95, 2.95, 3.04, 3.15, 3.16, 3.17]}, "guest_Voronoi_volume_A3": 15.8, "largest_move_of_the_host_A": 0.51, "guest_Bader_charge_e": -0.12, "segregation_energy_eV": -1.33}}, {"form": "on a site of Cu, whose atom it has pushed into a hole, on the plane", "such_places_per_nm2": 3.79, "r²SCAN": {"site_without_the_guest": {"neighbours": "14 Cu at a mean 2.78 Å", "Voronoi_volume_A3": 14.5}, "guest_off_that_site_A": 0.54, "guest_to_neighbours_A": {"Cu": [2.37, 2.52, 2.52, 2.71, 2.71]}, "guest_Voronoi_volume_A3": 15.4, "largest_move_of_the_host_but_for_the_pushed_atom_A": 0.32, "guest_Bader_charge_e": -0.12, "segregation_energy_eV": -1.33}}, {"form": "in place of Cu, on the plane (the tightest site)", "such_places_per_nm2": 3.79, "r²SCAN": {"site_without_the_guest": {"neighbours": "10 Cu at a mean 2.42 Å", "Voronoi_volume_A3": 10.8}, "guest_off_that_site_A": 0.99, "guest_to_neighbours_A": {"Cu": [2.34, 2.35, 2.58, 2.61, 2.65, 2.76]}, "guest_Voronoi_volume_A3": 14.9, "largest_move_of_the_host_A": 1.04, "guest_Bader_charge_e": -0.14, "segregation_energy_eV": -0.16}}], "lowest_form": {"segregation_energy_eV": {"r²SCAN": -2.01, "PBEsol": -1.9, "RPBE": -1.84}, "agreement": "The methods agree on the sign. In r²SCAN, PBEsol and RPBE the boundary binds the guest. They span 0.17 eV, or 8% of the largest."}, "cohesion": {"method": "The cell is parted at the weakest cut that was found for the clean boundary (others may be as weak) by 13 Å of vacuum, with a dipole correction, and relaxed. The change in the work of separation is the guest's energy on the faces less that in its lowest form at the boundary (Rice and Wang's measure), so a positive one strengthens it and a negative one embrittles it. This is ideal brittle parting, with no plasticity, and it matters only as far as the guest gathers there. r²SCAN relaxed 12 of the potential's forms on the faces.", "lab_check": "This sort passed its lab check, of the sign of a guest's effect on cohesion in metals. Most of those measurements are loose, and the size of the change is unchecked.", "with_the_guest_in_its_lowest_form_on_or_just_under_either_face": {"form": "added, 3.0 Å beyond the outermost plane of a face", "r²SCAN": {"guest_to_neighbours_A": {"Cu": [3.05]}, "largest_move_of_the_host_A": 0.05, "guest_Bader_charge_e": -0.01, "change_in_work_function_eV": -0.17, "segregation_energy_eV": -6.05}, "change_in_work_of_separation_eV_per_guest": {"r²SCAN": -4.04, "PBEsol": -3.95, "RPBE": -3.9}, "at_this_coverage": {"r²SCAN": {"J_m2": -0.82, "percent_of_the_clean_work": -29.3}}, "agreement": "The methods agree on the sign. In r²SCAN, PBEsol and RPBE it lowers the work of separation of the boundary. They span 0.14 eV, or 3% of the largest."}, "with_the_guest_left_where_that_cut_finds_it": {"form": "2.2 Å beyond the outermost plane of a face, with one Cu site left empty 3.0 Å away", "r²SCAN": {"site_without_the_guest": {"neighbours": "8 Cu at a mean 2.50 Å"}, "guest_off_that_site_A": 3.03, "guest_to_neighbours_A": {"Cu": [3.88, 3.89, 3.96, 3.98, 4.4, 4.41, 4.54, 4.67, 4.69, 4.72]}, "largest_move_of_the_host_A": 0.06, "guest_Bader_charge_e": -0.03, "change_in_work_function_eV": -0.08, "segregation_energy_eV": -5.48}, "change_in_work_of_separation_eV_per_guest": {"r²SCAN": -3.47, "PBEsol": -3.32, "RPBE": -3.46}, "at_this_coverage": {"r²SCAN": {"J_m2": -0.7, "percent_of_the_clean_work": -25.2}}, "agreement": "The methods agree on the sign. In r²SCAN, PBEsol and RPBE it lowers the work of this parting, which isn't the easiest. They span 0.15 eV, or 4% of the largest."}}, "structure": {"about": "The lowest form at the boundary, relaxed in r²SCAN, in Å, from the guest outwards. The boundary is normal to z.", "cell": [[5.363, -7.371, 0.0], [5.363, 7.371, 0.0], [0.0, 0.0, 23.923]], "atoms": "Ar 0.00 0.00 0.00; Cu -1.96 1.50 -1.21; Cu -1.96 1.50 1.21; Cu 1.97 1.50 1.21; Cu 1.96 1.50 -1.21; Cu -1.92 -2.02 0.00; Cu 1.92 -2.01 0.00; Cu 0.00 1.09 2.81; Cu 0.00 1.09 -2.81; Cu 0.00 -2.31 1.96; Cu 0.00 -2.31 -1.97; Cu -1.86 -0.66 -2.31; Cu -1.86 -0.66 2.31; Cu 1.87 -0.66 2.31; Cu 1.87 -0.66 -2.32; Cu 0.00 3.23 1.56; Cu 0.00 3.23 -1.56; Cu -3.66 -0.11 0.00; Cu 3.67 -0.11 0.00; Cu 0.00 -3.68 0.00; Cu -1.77 3.57 0.00; Cu 1.77 3.57 0.00; Cu 0.00 -1.05 4.05; Cu 0.00 -1.04 -4.06; Cu -3.60 -2.29 -1.87; Cu -3.60 -2.29 1.87; Cu 3.61 -2.29 -1.87; Cu 3.61 -2.29 1.87; Cu -1.79 2.87 3.24; Cu 1.80 2.87 3.24; Cu -1.79 2.87 -3.24; Cu 1.80 2.87 -3.24; Cu -1.76 -4.06 1.56; Cu 1.77 -4.06 -1.56; Cu 1.77 -4.06 1.56; Cu -1.76 -4.06 -1.56; Cu -3.63 1.06 2.82; Cu -3.63 1.07 -2.82; Cu 3.64 1.06 2.81; Cu 3.64 1.07 -2.81; Cu -1.80 0.66 4.47; Cu 1.81 0.66 4.47; Cu -1.80 0.67 -4.48; Cu 1.81 0.67 -4.48; Cu -1.80 -2.76 -3.67; Cu -1.80 -2.77 3.66; Cu 1.80 -2.77 3.66; Cu 1.81 -2.76 -3.67; Cu 0.00 5.37 0.00; Cu 0.00 2.42 4.94; Cu 0.00 2.42 -4.94; Cu -3.61 -1.07 -4.07; Cu -3.61 -1.07 4.07; Cu 3.61 -1.08 4.07; Cu 3.61 -1.07 -4.07; Cu 0.00 -4.51 3.26; Cu 0.01 -4.51 -3.27; Cu 0.00 4.60 3.64; Cu 0.00 4.60 -3.64; Cu 0.01 -5.85 -1.16; Cu 0.01 -5.85 1.16; Cu 0.00 0.24 6.21; Cu 0.00 0.24 -6.21; Cu -1.79 -1.48 -5.81; Cu 1.79 -1.48 5.81; Cu 1.79 -1.48 -5.81; Cu -1.79 -1.48 5.81; Cu 0.00 -3.20 -5.39; Cu 0.00 -3.20 5.39; Cu -3.58 2.42 4.94; Cu -3.57 2.42 -4.94; Cu 3.58 2.42 4.94; Cu 3.58 2.42 -4.94; Cu -1.78 4.16 5.39; Cu 1.78 4.16 5.39; Cu -1.78 4.16 -5.39; Cu 1.78 4.16 -5.39; Cu 0.00 6.72 2.20; Cu 0.00 6.73 -2.19; Cu 1.79 1.97 6.64; Cu -1.79 1.97 6.64; Cu 1.79 1.97 -6.64; Cu -1.79 1.97 -6.64; Cu 3.57 0.24 6.22; Cu -3.58 0.24 6.22; Cu 3.58 0.24 -6.22; Cu -3.58 0.24 -6.22; Cu 0.00 -1.89 -7.55; Cu 0.00 -1.90 7.55; Cu 0.00 3.72 7.10; Cu 0.00 3.72 -7.10; Cu 0.00 -6.72 4.51; Cu 0.00 -6.72 -4.51; Cu 1.78 -0.18 7.95; Cu 1.78 -0.18 -7.95; Cu -1.79 -0.18 7.95; Cu -1.79 -0.18 -7.96; Cu -1.79 -3.65 -7.10; Cu 1.79 -3.65 -7.10; Cu 1.79 -3.65 7.10; Cu -1.79 -3.65 7.10; Cu 0.00 5.88 -5.83; Cu 0.00 5.88 5.83; Cu 0.00 1.52 8.36; Cu 0.00 1.52 -8.36; Cu 0.00 -5.40 6.64; Cu 0.00 -5.40 -6.64; Cu 3.57 -1.90 -7.55; Cu 3.57 -1.90 7.55; Cu -3.58 -1.90 7.55; Cu -3.58 -1.90 -7.55; Cu 3.57 1.52 8.36; Cu 3.57 1.52 -8.36; Cu -3.58 1.52 8.36; Cu -3.58 1.52 -8.36; Cu 1.78 3.26 8.77; Cu 1.78 3.26 -8.77; Cu -1.79 3.26 -8.77; Cu -1.79 3.26 8.77; Cu 0.00 -4.10 -8.77; Cu 0.00 -4.11 8.77; Cu 1.78 -2.29 -9.24; Cu 1.78 -2.29 9.24; Cu -1.79 -2.29 -9.24; Cu -1.79 -2.29 9.24; Cu 0.00 -0.59 9.78; Cu 0.00 -0.59 -9.78; Cu 1.78 1.03 -10.11; Cu 1.78 1.03 10.11; Cu -1.79 1.03 -10.11; Cu -1.79 1.03 10.11; Cu 3.57 -0.59 9.78; Cu 3.57 -0.59 -9.78; Cu -3.58 -0.59 9.78; Cu -3.58 -0.59 -9.78; Cu 0.00 5.08 -9.24; Cu 0.00 5.08 9.24; Cu 0.00 7.19 -7.96; Cu 0.00 7.19 7.96; Cu -0.01 2.87 -10.43; Cu -0.01 2.87 10.43; Cu -0.01 -2.72 -10.81; Cu -0.01 -2.72 10.81; Cu 1.78 -4.50 -10.43; Cu 1.78 -4.50 10.43; Cu -1.79 -4.50 -10.43; Cu -1.79 -4.50 10.43; Cu 1.78 4.65 -10.81; Cu 1.78 4.65 10.81; Cu -1.79 4.65 -10.81; Cu -1.79 4.65 10.81; Cu -0.01 -6.34 -10.11; Cu -0.01 -6.34 10.11; Cu -0.01 0.71 -11.96; Cu 1.78 -1.14 -11.96; Cu -1.79 -1.14 -11.96; Cu 1.78 2.51 -11.96; Cu -1.79 2.51 -11.96; Cu 3.57 0.71 -11.96; Cu -3.58 0.71 -11.96; Cu -0.01 -4.86 -11.96; Cu -0.01 6.23 -11.96"}, "run_times": ["relaxations with the learned potential PET-MAD, which propose the guest's sites, 3 runs (108 to 162 atoms): 138 to 548 s each on 16 vCPUs (AMD EPYC, Intel Xeon).", "r²SCAN relaxation, 18 runs (108 to 163 atoms): 95 to 1,914 s each on 8 vCPUs (AMD EPYC, AMD EPYC 9755, Intel Xeon).", "r²SCAN single point, with a search for lower electronic states, in the DFT code, 9 runs (108 to 163 atoms): 354 to 1,513 s each on 16 vCPUs (AMD EPYC, AMD EPYC 9755, Intel Xeon).", "PBEsol stresses of the perfect crystal, for its lattice, in the DFT code (1 atoms): 4 s on 16 vCPUs (AMD EPYC).", "PBEsol single point, with a search for lower electronic states, in the DFT code, 2 runs (108 atoms): 319 to 572 s each on 8 vCPUs (AMD EPYC, AMD EPYC 9755).", "RPBE stresses of the perfect crystal, for its lattice, in the DFT code (1 atoms): 5 s on 16 vCPUs (AMD EPYC).", "RPBE single point, with a search for lower electronic states, in the DFT code, 2 runs (108 atoms): 466 to 869 s each on 8 vCPUs (AMD EPYC, Intel Xeon).", "r²SCAN single point, with a search for lower electronic states, in the DFT code, 2 runs (162 atoms): 61 to 83 s each on one H200.", "PBEsol single point, with a search for lower electronic states, in the DFT code, 3 runs (162 to 163 atoms): 27 to 34 s each on one H100.", "PBEsol single point, with a search for lower electronic states, in the DFT code (162 atoms): 546 s on 16 vCPUs (AMD EPYC).", "RPBE single point, with a search for lower electronic states, in the DFT code, 3 runs (162 to 163 atoms): 27 to 42 s each on one H100.", "RPBE single point, with a search for lower electronic states, in the DFT code (162 atoms): 647 s on 16 vCPUs (Intel Xeon).", "r²SCAN relaxation (162 atoms): 13 s on one H200.", "r²SCAN relaxation, 14 runs (162 to 163 atoms): 11 to 41 s each on one H100.", "r²SCAN single point, with a search for lower electronic states, in the DFT code, 3 runs (162 to 163 atoms): 76 to 92 s each on one H100.", "PBEsol single point, with a search for lower electronic states, in the DFT code (162 atoms): 30 s on one H200.", "RPBE single point, with a search for lower electronic states, in the DFT code (162 atoms): 32 s on one H200."]}